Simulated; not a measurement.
{"formula": "U2SbO2", "space_group": "I4/mmm", "property": "orbital make-up of the electronic states", "method": {"name": "r²SCAN, with Löwdin's projections of the states", "program": "our DFT code", "known_error": "In our tests on 61 crystals, our DFT code and VASP agreed within 0.05 eV on a centre and 1 point on a share nine times in ten, but another choice of orbitals often changes a share by 10 to 60% of itself, and typically moves a centre by 0.1 eV, or by 0.3 for an early metal's d and 0.7 for a metal's p."}, "notes": ["Our DFT code projects the states on free atoms' orbitals, made orthogonal by Löwdin's method, and our own script averages over energy, so counts and shares are approximate.", "A shell's centre is the mean energy of the middle 80% of its filled states, over all its element's atoms, and its marks are the means around their 10% and 90% points. Its count includes its share of the bonds, so a formally empty shell has one too.", "What a shell has below the lowest energy that is counted, as in the 2s bands of N, O and F, is left out, so its count can be short.", "Energies are from the Fermi level, and states are counted down to −12 eV, or −17 for Sb 5s. A shell may have gaps between its marks, so its centre is a mean and needn't be a level. Weight in a distant band can pull a mark far out, and the centre too.", "In reality the 5f states of U are much changed by spin–orbit coupling and by correlation, which are left out, so their figures are only a rough guide.", "Densities of states are of both spins, and are converged to about 5%, except beside narrow peaks and in dips. Those at the Fermi level are averaged over about 0.1 eV, so beside a steep edge they take in its tail.", "The rest of the states lies in shells that aren't named, such as most elements' outer s, or in no orbital, as between the atoms. Most metals' empty p shells aren't projected on, so their neighbours' counts and shares take in part of that weight.", "The d shell of U is wide enough to take in part of the neighbours' states, so its weight in the filled states and at the Fermi level can be too high.", "These states are calculated without spin–orbit coupling, which would split Sb 5p.", "The remaining notes are on the crystal's structure and ground state.", "A partly filled 5f shell has several states in r²SCAN, and a calculation can end in one that is up to 0.1 eV per atom above the lowest, with another gap and another ranking of the magnetic orders. In our tests, r²SCAN's volumes for metals with moments on uranium ran from 4% too small to 7% too large.", "DFT can miss strong correlation in the 5f bands of uranium, so the real states at the Fermi level may be quite different.", "Without a U, r²SCAN can turn an insulating oxide or halide with moments into a metal.", "r²SCAN can give a metal moments that are too large, or that the real one lacks, and can choose the wrong order."], "caution": "The crystal's structure or ground state is in some doubt; see the notes after the results.", "values": {"filled_shells": {"U 6d": {"electrons_per_atom": 1.8, "centre_eV": -4.68, "lower_mark_eV": -8.1, "upper_mark_eV": -0.9}, "U 5f": {"electrons_per_atom": 3.0, "centre_eV": -0.92, "lower_mark_eV": -4.4, "upper_mark_eV": -0.2}, "Sb 5s": {"electrons_per_atom": 1.5, "centre_eV": -9.21, "lower_mark_eV": -9.8, "upper_mark_eV": -7.4}, "Sb 5p": {"electrons_per_atom": 3.6, "centre_eV": -2.3, "lower_mark_eV": -3.7, "upper_mark_eV": -0.8}, "O 2p": {"electrons_per_atom": 4.6, "centre_eV": -5.98, "lower_mark_eV": -6.8, "upper_mark_eV": -4.8}}, "states_at_the_fermi_level_per_eV_per_atom": 0.73, "mean_states_per_eV_per_atom_in_ranges_from_the_fermi_level": {"−1.5 to 0 eV": 0.82, "−0.3 to 0 eV": 0.75, "0 to 0.3 eV": 0.62, "0 to 1.5 eV": 1.36}, "shares_at_the_fermi_level_percent": {"U 5f": 83, "U 6d": 7, "Sb 5p": 5, "O 2p": 4, "the rest": 2}, "states_at_the_fermi_level_per_eV_per_atom_of_its_element": {"U 6d": 0.13, "U 5f": 1.52, "Sb 5s": 0.003, "Sb 5p": 0.17, "O 2p": 0.064}}, "structure": {"cell": {"a": 3.922, "c": 12.698}, "sites": [["U", "4e", 0, 0, 0.3502], ["Sb", "2a", 0, 0, 0], ["O", "4d", 0, 0.5, 0.25]], "relaxed_in": "r²SCAN", "starting_structure": "a guess, made by putting other elements into another crystal's structure, and relaxing or resizing it with learned potentials"}, "ground_state": {"method": "r²SCAN", "program": "our DFT code", "energy_above_hull_meV_per_atom": 0, "magnetic_order": "ferromagnetic"}, "notes_on_the_results": {"notes": ["Within 1.5 eV of the Fermi level the density of states, per eV and atom and averaged over about 0.1 eV, is highest (2.71) at +1.15 eV. Within 1.5 eV of the Fermi level it is lowest (0.21) at the lower end of that range.", "The remaining notes are on the crystal's structure and ground state.", "The ground state's moments on uranium are the spins alone, without the orbital moments that spin–orbit coupling brings. The real moments on uranium, and their order, may be quite different, and in many such metals they vanish.", "A distortion to a lower symmetry strains the crystal by up to 0.6% and shifts atoms by up to 0.01 Å, which is averaged out in the structure that is given."]}, "run_times": {"this_property": ["Our DFT code, r²SCAN single point with density of states (5 atoms, 10×10×10 k-mesh, 18×18×18 k-mesh for the density of states, spin-polarised): 75 s on 16 vCPUs (Intel Xeon)."]}}